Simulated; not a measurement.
{"series": "Adsorption of NHx on fluorinated α-Al₂O₃(0001), with 15.3 bridging F per nm²", "what_changes": "the number of H", "about": "These values are gathered from the members' own records, and the series may have further members that aren't given here. A pair of members is compared in the methods that have both. The methods disagree on it if two put it in opposite orders, each by more than any stated margin, and it's otherwise too close to tell if one is within that margin. Signs are counted likewise. A percentage is null where the mean size is within the margin. Agreement between methods doesn't show that they're right.", "quantities": [{"quantity": "adsorption energy, in eV", "methods_and_checks": ["Plane-wave PAW DFT, with one adsorbate in a periodic slab's cell. A learned potential proposed the poses, r²SCAN+rVV10 relaxed the best, and the other functionals took its lowest structure, which they relaxed again on metals and left as it was elsewhere, so another form may be lower in them. Each value is for the lowest structure found in which the adsorbate stays whole, counted from the clean slab and the free adsorbate, and is negative for binding. A member that reacted in every start, or in effect in its lowest structure, is missing. Reactions weren't searched for and no barrier was calculated, so a member with no remark on a lower product may be only metastable too. Members can also differ in their cell, as each one's coverage shows, and unlike surfaces in their slab's thickness and in how fully they're ended."], "members": [{"member": "N", "note": "0.7 per nm²; no bond to the surface; its class is unchecked against measurements", "r²SCAN+rVV10": -0.07, "rev-vdW-DF2": -0.06, "RPBE-D3": -0.07, "HSE06-D3": -0.07, "ωB97M-V": -0.06}, {"member": "NH", "note": "0.7 per nm²; no bond to the surface; the search also met a lower product of a reaction, at -0.28 eV in r²SCAN+rVV10; its class is unchecked against measurements", "r²SCAN+rVV10": -0.11, "rev-vdW-DF2": -0.09, "RPBE-D3": -0.11, "HSE06-D3": -0.11, "ωB97M-V": -0.1}, {"member": "NH2", "note": "0.7 per nm²; no bond to the surface; its class is unchecked against measurements", "r²SCAN+rVV10": -0.14, "rev-vdW-DF2": -0.12, "RPBE-D3": -0.11, "HSE06-D3": -0.13, "ωB97M-V": -0.14}, {"member": "NH3", "note": "0.7 per nm²; no bond to the surface; its class is unchecked against measurements", "r²SCAN+rVV10": -0.19, "rev-vdW-DF2": -0.15, "RPBE-D3": -0.13, "HSE06-D3": -0.18, "ωB97M-V": -0.2}], "agreement": {"margin": 0.05, "all methods": {"on_each_member's_sign": {"agree": 4, "disagree": 0}, "on_each_pair's_order": {"agree": 1, "disagree": 0, "too_close_to_tell": 5}}, "rev-vdW-DF2 against r²SCAN+rVV10": {"on_each_member's_sign": {"agree": 4, "disagree": 0}, "on_each_pair's_order": {"agree": 3, "disagree": 0, "too_close_to_tell": 3}, "mean_difference": 0.0225, "mean_absolute_difference_as_percent_of_the_mean_size": 17.6, "mean_absolute_difference_in_changes_between_members_as_percent_of_their_mean_size": 23.1}, "RPBE-D3 against r²SCAN+rVV10": {"on_each_member's_sign": {"agree": 4, "disagree": 0}, "on_each_pair's_order": {"agree": 1, "disagree": 0, "too_close_to_tell": 5}, "mean_difference": 0.0225, "mean_absolute_difference_as_percent_of_the_mean_size": 17.6, "mean_absolute_difference_in_changes_between_members_as_percent_of_their_mean_size": 53.8}, "HSE06-D3 against r²SCAN+rVV10": {"on_each_member's_sign": {"agree": 4, "disagree": 0}, "on_each_pair's_order": {"agree": 3, "disagree": 0, "too_close_to_tell": 3}, "mean_difference": 0.005, "mean_absolute_difference_as_percent_of_the_mean_size": 3.9, "mean_absolute_difference_in_changes_between_members_as_percent_of_their_mean_size": 10.3}, "ωB97M-V against r²SCAN+rVV10": {"on_each_member's_sign": {"agree": 4, "disagree": 0}, "on_each_pair's_order": {"agree": 3, "disagree": 0, "too_close_to_tell": 3}, "mean_difference": 0.0025, "mean_absolute_difference_as_percent_of_the_mean_size": 5.9, "mean_absolute_difference_in_changes_between_members_as_percent_of_their_mean_size": 17.9}}}]}